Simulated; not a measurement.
{"series": "Ordered monolayers: R = phenyl; bare tetragonal SrTiO₃(001), TiO₂-ended; 2.20 molecules per nm²", "what_changes": "the head", "about": "These values are gathered from the members' own records, and the series may have further members that aren't given here. A pair of members is compared in the methods that have both. The methods disagree on it if two put it in opposite orders, each by more than any stated margin, and it's otherwise too close to tell if one is within that margin. Signs are counted likewise. A percentage is null where the mean size is within the margin. Agreement between methods doesn't show that they're right.", "quantities": [{"quantity": "the energy of the equation, per molecule, in eV", "methods_and_checks": ["Plane-wave PAW DFT in VASP 6.6.1, at 0 K with no vibrations. rev-vdW-DF2 relaxed the structures, and r²SCAN+rVV10, optB88-vdW and BEEF-vdW are single points on those. These calculations missed our marks against measured monolayers, as their changes of work function are off by 69 to 87%, mostly too negative, and their energies are unchecked. A second, harder search of 55 random layers found a packing over 0.1 eV lower for 3 of them, by up to 0.3 eV (16%). It moved their changes of work function, which depend strongly on the packing, by about 0.14 eV (12%) on average, and by up to 1.6 eV."], "members": [{"member": "R–COOH → RCOO* + H*", "rev-vdW-DF2": -2.44, "r²SCAN+rVV10": -2.73, "optB88-vdW": -2.65, "BEEF-vdW": -2.12}, {"member": "R–NH₂ → RNH₂*", "rev-vdW-DF2": -1.34, "r²SCAN+rVV10": -1.49, "optB88-vdW": -1.55, "BEEF-vdW": -1.01}, {"member": "R–OH → RO* + H*", "rev-vdW-DF2": -1.86, "r²SCAN+rVV10": -2.1, "optB88-vdW": -2.06, "BEEF-vdW": -1.53}, {"member": "R–PO(OH)₂ → RPO₃H* + H*", "rev-vdW-DF2": -3.31, "r²SCAN+rVV10": -3.65, "optB88-vdW": -3.53, "BEEF-vdW": -2.87}, {"member": "R–SH → RS* + H*", "rev-vdW-DF2": -1.65, "r²SCAN+rVV10": -1.89, "optB88-vdW": -1.86, "BEEF-vdW": -1.26}, {"member": "R–SO₃H → RSO₃* + H*", "rev-vdW-DF2": -2.9, "r²SCAN+rVV10": -3.28, "optB88-vdW": -3.19, "BEEF-vdW": -2.44}], "agreement": {"margin": 0.1, "all methods": {"on_each_member's_sign": {"agree": 6, "disagree": 0}, "on_each_pair's_order": {"agree": 15, "disagree": 0}}, "r²SCAN+rVV10 against rev-vdW-DF2": {"on_each_member's_sign": {"agree": 6, "disagree": 0}, "on_each_pair's_order": {"agree": 15, "disagree": 0}, "mean_difference": -0.273, "mean_absolute_difference_as_percent_of_the_mean_size": 12.1, "mean_absolute_difference_in_changes_between_members_as_percent_of_their_mean_size": 10.6}, "optB88-vdW against rev-vdW-DF2": {"on_each_member's_sign": {"agree": 6, "disagree": 0}, "on_each_pair's_order": {"agree": 15, "disagree": 0}, "mean_difference": -0.223, "mean_absolute_difference_as_percent_of_the_mean_size": 9.9, "mean_absolute_difference_in_changes_between_members_as_percent_of_their_mean_size": 3.4}, "BEEF-vdW against rev-vdW-DF2": {"on_each_member's_sign": {"agree": 6, "disagree": 0}, "on_each_pair's_order": {"agree": 15, "disagree": 0}, "mean_difference": 0.378, "mean_absolute_difference_as_percent_of_the_mean_size": 16.8, "mean_absolute_difference_in_changes_between_members_as_percent_of_their_mean_size": 7.7}}}, {"quantity": "the change of work function, in eV", "methods_and_checks": ["Plane-wave PAW DFT in VASP 6.6.1, at 0 K with no vibrations. rev-vdW-DF2 relaxed the structures, and r²SCAN+rVV10, optB88-vdW and BEEF-vdW are single points on those. These calculations missed our marks against measured monolayers, as their changes of work function are off by 69 to 87%, mostly too negative, and their energies are unchecked. A second, harder search of 55 random layers found a packing over 0.1 eV lower for 3 of them, by up to 0.3 eV (16%). It moved their changes of work function, which depend strongly on the packing, by about 0.14 eV (12%) on average, and by up to 1.6 eV."], "members": [{"member": "R–COOH → RCOO* + H*", "rev-vdW-DF2": -1.18, "r²SCAN+rVV10": -1.14, "optB88-vdW": -1.18, "BEEF-vdW": -1.12}, {"member": "R–NH₂ → RNH₂*", "rev-vdW-DF2": -1.27, "r²SCAN+rVV10": -1.27, "optB88-vdW": -1.28, "BEEF-vdW": -1.27}, {"member": "R–OH → RO* + H*", "rev-vdW-DF2": 0.1, "r²SCAN+rVV10": 0.2, "optB88-vdW": 0.1, "BEEF-vdW": 0.16}, {"member": "R–PO(OH)₂ → RPO₃H* + H*", "rev-vdW-DF2": -0.82, "r²SCAN+rVV10": -0.76, "optB88-vdW": -0.82, "BEEF-vdW": -0.76}, {"member": "R–SH → RS* + H*", "rev-vdW-DF2": 0.39, "r²SCAN+rVV10": 0.51, "optB88-vdW": 0.38, "BEEF-vdW": 0.43}, {"member": "R–SO₃H → RSO₃* + H*", "rev-vdW-DF2": 0.55, "r²SCAN+rVV10": 0.64, "optB88-vdW": 0.56, "BEEF-vdW": 0.61}], "agreement": {"margin": 0.3, "all methods": {"on_each_member's_sign": {"agree": 5, "disagree": 0, "too_close_to_tell": 1}, "on_each_pair's_order": {"agree": 12, "disagree": 0, "too_close_to_tell": 3}}, "r²SCAN+rVV10 against rev-vdW-DF2": {"on_each_member's_sign": {"agree": 5, "disagree": 0, "too_close_to_tell": 1}, "on_each_pair's_order": {"agree": 12, "disagree": 0, "too_close_to_tell": 3}, "mean_difference": 0.0683, "mean_absolute_difference_as_percent_of_the_mean_size": 9.5, "mean_absolute_difference_in_changes_between_members_as_percent_of_their_mean_size": 5.5}, "optB88-vdW against rev-vdW-DF2": {"on_each_member's_sign": {"agree": 5, "disagree": 0, "too_close_to_tell": 1}, "on_each_pair's_order": {"agree": 12, "disagree": 0, "too_close_to_tell": 3}, "mean_difference": -0.00167, "mean_absolute_difference_as_percent_of_the_mean_size": 0.7, "mean_absolute_difference_in_changes_between_members_as_percent_of_their_mean_size": 0.9}, "BEEF-vdW against rev-vdW-DF2": {"on_each_member's_sign": {"agree": 5, "disagree": 0, "too_close_to_tell": 1}, "on_each_pair's_order": {"agree": 12, "disagree": 0, "too_close_to_tell": 3}, "mean_difference": 0.0467, "mean_absolute_difference_as_percent_of_the_mean_size": 6.5, "mean_absolute_difference_in_changes_between_members_as_percent_of_their_mean_size": 2.4}}}]}